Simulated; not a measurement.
{"series": "Reactions of W((CH3)3CN)2(N(CH3)2)2 in the gas: addition at W–(CH3)3CN", "what_changes": "the other molecule", "about": "These values are gathered from the members' own records, and the series may have further members that aren't given here. A pair of members is compared in the methods that have both. The methods disagree on it if two put it in opposite orders, each by more than any stated margin, and it's otherwise too close to tell if one is within that margin. Signs are counted likewise. A percentage is null where the mean size is within the margin. Agreement between methods doesn't show that they're right.", "quantities": [{"quantity": "the reaction's enthalpy at 298 K, in kJ/mol", "methods_and_checks": ["Single points in def2-TZVPD in PySCF, on ωB97X-D3(BJ) structures (or in a few cases ωB97X-V's) that the learned potential OrbMol-v2 proposed, with harmonic thermal terms. Each is one reaction of free molecules in the gas, which was listed by rule, and the pair may react faster in another way. Against measurements on small molecules, ωB97M-V missed three of our five marks. Its reaction enthalpies are off by 7 kJ/mol on average (8%) in 27 cases with no transition metal, which passed, and by 20 (24%) in 14 with one, which missed. Its 16 rates of abstraction are off threefold on average, which passed. Its 12 other rates are off twentyfold, and their changes between like cases by 106%, which missed. The worst are its only two of transition metals: Ti(NMe2)4 with NH3 is ten million times too slow, for no known reason, and Fe(CO)4 with H2, which changes spin, 20,000 times too fast. Its 20 activation energies are off by 7 kJ/mol (42%), which missed. In that order CCSD(T), which lacks that Ti case, is off by 6%, 16%, elevenfold, eightfold and 21%. Four more cases have no calculated rate. Nearly all the rates are of silanes and germanes, and none is of Mo, W, Ru, Rh or Ir, nor of an exchange between centres, a silylation, an addition to an oxo or a transfer of O."], "members": [{"member": "W((CH3)3CN)2(N(CH3)2)2 + BH3 → WH(BH2NC(CH3)3)((CH3)3CN)(N(CH3)2)2", "note": "Its own record has doubts.", "ωB97M-V": -117.1, "PBE0-D3(BJ)": -119.6, "r²SCAN-D4": -124.6}, {"member": "W((CH3)3CN)2(N(CH3)2)2 + CH3OH → W((CH3)3CNH)((CH3)3CN)(N(CH3)2)2(CH3O)", "note": "Its own record has doubts.", "ωB97M-V": -60.1, "PW6B95-D3(BJ)": -58.9, "PBE0-D3(BJ)": -52.6, "r²SCAN-D4": -64.3}, {"member": "W((CH3)3CN)2(N(CH3)2)2 + H2 → WH((CH3)3CNH)((CH3)3CN)(N(CH3)2)2", "note": "Its own record has doubts.", "ωB97M-V": 18.0, "PW6B95-D3(BJ)": 25.8, "PBE0-D3(BJ)": 17.7, "r²SCAN-D4": 23.9}, {"member": "W((CH3)3CN)2(N(CH3)2)2 + H2O → W((CH3)3CNH)((CH3)3CN)(N(CH3)2)2(OH)", "note": "Its own record has doubts.", "ωB97M-V": -47.6, "PW6B95-D3(BJ)": -44.8, "PBE0-D3(BJ)": -41.8, "r²SCAN-D4": -53.4}, {"member": "W((CH3)3CN)2(N(CH3)2)2 + HCl → W((CH3)3CNH)((CH3)3CN)(N(CH3)2)2Cl", "note": "Its own record has doubts.", "ωB97M-V": -94.9, "PW6B95-D3(BJ)": -96.7, "PBE0-D3(BJ)": -95.0, "r²SCAN-D4": -99.8}, {"member": "W((CH3)3CN)2(N(CH3)2)2 + HI → W((CH3)3CNH)((CH3)3CN)(N(CH3)2)2I", "note": "Its own record has doubts.", "ωB97M-V": -100.2, "PW6B95-D3(BJ)": -105.0, "PBE0-D3(BJ)": -106.1, "r²SCAN-D4": -100.8}, {"member": "W((CH3)3CN)2(N(CH3)2)2 + N2H4 → W((CH3)3CNH)((CH3)3CN)(N(CH3)2)2(NH2NH)", "note": "Its own record has doubts.", "ωB97M-V": -11.4, "PW6B95-D3(BJ)": -9.3, "PBE0-D3(BJ)": -8.8, "r²SCAN-D4": -18.4}, {"member": "W((CH3)3CN)2(N(CH3)2)2 + NH3 → W((CH3)3CNH)((CH3)3CN)(N(CH3)2)2(NH2)", "note": "Its own record has doubts.", "ωB97M-V": -0.7, "PW6B95-D3(BJ)": 0.4, "PBE0-D3(BJ)": 2.2, "r²SCAN-D4": -4.4}, {"member": "W((CH3)3CN)2(N(CH3)2)2 + Si2H6 → W(SiH3NC(CH3)3)((CH3)3CN)(N(CH3)2)2(SiH3)", "note": "Its own record has doubts.", "ωB97M-V": -31.5, "PW6B95-D3(BJ)": -30.4, "PBE0-D3(BJ)": -22.8, "r²SCAN-D4": -11.9}, {"member": "W((CH3)3CN)2(N(CH3)2)2 + SiH2Cl2 → W(SiH2ClNC(CH3)3)((CH3)3CN)(N(CH3)2)2Cl", "note": "Its own record has doubts.", "ωB97M-V": -64.5, "PW6B95-D3(BJ)": -73.6, "PBE0-D3(BJ)": -62.7, "r²SCAN-D4": -61.8}, {"member": "W((CH3)3CN)2(N(CH3)2)2 + SiH4 → W((CH3)3CNH)((CH3)3CN)(N(CH3)2)2(SiH3)", "note": "Its own record has doubts.", "ωB97M-V": 25.4, "PW6B95-D3(BJ)": 23.0, "PBE0-D3(BJ)": 17.0, "r²SCAN-D4": 23.0}], "agreement": {"margin": 4.0, "all methods": {"on_each_member's_sign": {"agree": 10, "disagree": 0, "too_close_to_tell": 1}, "on_each_pair's_order": {"agree": 51, "disagree": 1, "too_close_to_tell": 3}}, "PBE0-D3(BJ) against ωB97M-V": {"on_each_member's_sign": {"agree": 10, "disagree": 0, "too_close_to_tell": 1}, "on_each_pair's_order": {"agree": 54, "disagree": 0, "too_close_to_tell": 1}, "mean_difference": 1.1, "mean_absolute_difference_as_percent_of_the_mean_size": 8.1, "mean_absolute_difference_in_changes_between_members_as_percent_of_their_mean_size": 10.8}, "r²SCAN-D4 against ωB97M-V": {"on_each_member's_sign": {"agree": 10, "disagree": 0, "too_close_to_tell": 1}, "on_each_pair's_order": {"agree": 51, "disagree": 1, "too_close_to_tell": 3}, "mean_difference": -0.718, "mean_absolute_difference_as_percent_of_the_mean_size": 11.3, "mean_absolute_difference_in_changes_between_members_as_percent_of_their_mean_size": 13.9}, "PW6B95-D3(BJ) against ωB97M-V": {"on_each_member's_sign": {"agree": 9, "disagree": 0, "too_close_to_tell": 1}, "on_each_pair's_order": {"agree": 44, "disagree": 0, "too_close_to_tell": 1}, "mean_difference": -0.2, "mean_absolute_difference_as_percent_of_the_mean_size": 7.5, "mean_absolute_difference_in_changes_between_members_as_percent_of_their_mean_size": 9.9}}}, {"quantity": "the enthalpy of the fastest path's highest saddle over the free reactants at 298 K, in kJ/mol", "methods_and_checks": ["Single points in def2-TZVPD in PySCF, on ωB97X-D3(BJ) structures (or in a few cases ωB97X-V's) that the learned potential OrbMol-v2 proposed, with harmonic thermal terms. Each is one reaction of free molecules in the gas, which was listed by rule, and the pair may react faster in another way. Against measurements on small molecules, ωB97M-V missed three of our five marks. Its reaction enthalpies are off by 7 kJ/mol on average (8%) in 27 cases with no transition metal, which passed, and by 20 (24%) in 14 with one, which missed. Its 16 rates of abstraction are off threefold on average, which passed. Its 12 other rates are off twentyfold, and their changes between like cases by 106%, which missed. The worst are its only two of transition metals: Ti(NMe2)4 with NH3 is ten million times too slow, for no known reason, and Fe(CO)4 with H2, which changes spin, 20,000 times too fast. Its 20 activation energies are off by 7 kJ/mol (42%), which missed. In that order CCSD(T), which lacks that Ti case, is off by 6%, 16%, elevenfold, eightfold and 21%. Four more cases have no calculated rate. Nearly all the rates are of silanes and germanes, and none is of Mo, W, Ru, Rh or Ir, nor of an exchange between centres, a silylation, an addition to an oxo or a transfer of O."], "members": [{"member": "W((CH3)3CN)2(N(CH3)2)2 + BH3 → WH(BH2NC(CH3)3)((CH3)3CN)(N(CH3)2)2", "note": "Its own record has doubts.", "ωB97M-V": -91.6, "PW6B95-D3(BJ)": -92.8, "PBE0-D3(BJ)": -93.3, "r²SCAN-D4": -98.0}, {"member": "W((CH3)3CN)2(N(CH3)2)2 + CH3OH → W((CH3)3CNH)((CH3)3CN)(N(CH3)2)2(CH3O)", "note": "Its own record has doubts.", "ωB97M-V": 26.1, "PBE0-D3(BJ)": 25.1, "r²SCAN-D4": 15.0}, {"member": "W((CH3)3CN)2(N(CH3)2)2 + H2 → WH((CH3)3CNH)((CH3)3CN)(N(CH3)2)2", "note": "Its own record has doubts.", "ωB97M-V": 151.7, "PW6B95-D3(BJ)": 147.7, "PBE0-D3(BJ)": 135.1, "r²SCAN-D4": 132.9}, {"member": "W((CH3)3CN)2(N(CH3)2)2 + H2O → W((CH3)3CNH)((CH3)3CN)(N(CH3)2)2(OH)", "note": "Its own record has doubts.", "ωB97M-V": 29.7, "PBE0-D3(BJ)": 28.7, "r²SCAN-D4": 18.7}, {"member": "W((CH3)3CN)2(N(CH3)2)2 + HCl → W((CH3)3CNH)((CH3)3CN)(N(CH3)2)2Cl", "note": "Its own record has doubts.", "ωB97M-V": -31.8, "PW6B95-D3(BJ)": -34.1, "PBE0-D3(BJ)": -45.9, "r²SCAN-D4": -50.9}, {"member": "W((CH3)3CN)2(N(CH3)2)2 + N2H4 → W((CH3)3CNH)((CH3)3CN)(N(CH3)2)2(NH2NH)", "note": "Its own record has doubts.", "ωB97M-V": 74.5, "PW6B95-D3(BJ)": 76.2, "PBE0-D3(BJ)": 71.1, "r²SCAN-D4": 63.4}, {"member": "W((CH3)3CN)2(N(CH3)2)2 + NH3 → W((CH3)3CNH)((CH3)3CN)(N(CH3)2)2(NH2)", "note": "Its own record has doubts.", "ωB97M-V": 81.5, "PW6B95-D3(BJ)": 83.1, "PBE0-D3(BJ)": 77.4, "r²SCAN-D4": 72.9}, {"member": "W((CH3)3CN)2(N(CH3)2)2 + Si2H6 → W(SiH3NC(CH3)3)((CH3)3CN)(N(CH3)2)2(SiH3)", "note": "Its own record has doubts.", "ωB97M-V": 118.6, "PW6B95-D3(BJ)": 99.0, "PBE0-D3(BJ)": 106.1, "r²SCAN-D4": 114.3}, {"member": "W((CH3)3CN)2(N(CH3)2)2 + SiH2Cl2 → W(SiH2ClNC(CH3)3)((CH3)3CN)(N(CH3)2)2Cl", "note": "Its own record has doubts.", "ωB97M-V": 21.4, "PW6B95-D3(BJ)": 8.9, "PBE0-D3(BJ)": 22.1, "r²SCAN-D4": 25.0}, {"member": "W((CH3)3CN)2(N(CH3)2)2 + SiH4 → W((CH3)3CNH)((CH3)3CN)(N(CH3)2)2(SiH3)", "note": "Its own record has doubts.", "ωB97M-V": 170.4, "PW6B95-D3(BJ)": 158.7, "PBE0-D3(BJ)": 147.4, "r²SCAN-D4": 151.4}, {"member": "W((CH3)3CN)2(N(CH3)2)2 + SiH4 → WH(SiH3NC(CH3)3)((CH3)3CN)(N(CH3)2)2", "note": "Its own record has doubts.", "ωB97M-V": 72.2, "PW6B95-D3(BJ)": 60.0, "PBE0-D3(BJ)": 61.6, "r²SCAN-D4": 63.3}], "agreement": {"margin": 4.0, "all methods": {"on_each_member's_sign": {"agree": 11, "disagree": 0}, "on_each_pair's_order": {"agree": 51, "disagree": 2, "too_close_to_tell": 2}}, "PBE0-D3(BJ) against ωB97M-V": {"on_each_member's_sign": {"agree": 11, "disagree": 0}, "on_each_pair's_order": {"agree": 52, "disagree": 0, "too_close_to_tell": 3}, "mean_difference": -7.94, "mean_absolute_difference_as_percent_of_the_mean_size": 10.2, "mean_absolute_difference_in_changes_between_members_as_percent_of_their_mean_size": 10.0}, "r²SCAN-D4 against ωB97M-V": {"on_each_member's_sign": {"agree": 11, "disagree": 0}, "on_each_pair's_order": {"agree": 51, "disagree": 2, "too_close_to_tell": 2}, "mean_difference": -10.4, "mean_absolute_difference_as_percent_of_the_mean_size": 14.0, "mean_absolute_difference_in_changes_between_members_as_percent_of_their_mean_size": 8.7}, "PW6B95-D3(BJ) against ωB97M-V": {"on_each_member's_sign": {"agree": 9, "disagree": 0}, "on_each_pair's_order": {"agree": 35, "disagree": 0, "too_close_to_tell": 1}, "mean_difference": -6.69, "mean_absolute_difference_as_percent_of_the_mean_size": 8.2, "mean_absolute_difference_in_changes_between_members_as_percent_of_their_mean_size": 8.8}}}]}